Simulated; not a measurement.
{"formula": "BaLaSb2Te6", "space_group": "P2_1/c", "property": "Bader charges", "method": {"name": "r²SCAN+rVV10, with Bader's analysis of the density", "program": "our DFT code", "known_error": "In our tests on over 100 crystals, our DFT code's and VASP's mean charges of an element differed by 0.01 e in the median, and by about 0.3 e at most, in perchlorates, where our DFT code's match a calculation with all the electrons."}, "notes": ["Sites are numbered by element in the order of the structure's list, and are given only where an element's atoms differ by 0.05 e or more.", "A Bader charge is not an oxidation state: in a salt it's usually smaller, and in an alloy it also counts how the atoms share the space.", "Our own script averages the atoms' charges, and gives any maximum of the density on a bond between two like atoms of a non-metal or metalloid to those atoms.", "The values leave out spin–orbit coupling.", "The remaining notes are on the crystal's structure and ground state.", "Without spin–orbit coupling, a narrow gap in r²SCAN+rVV10 of a compound of Sb, Te, Hg or Tl can be too wide as well as too narrow."], "structure": {"cell": {"a": 4.568, "b": 16.243, "c": 18.278, "beta": 92.72}, "sites": [["Ba", "4e", 0.2441, 0.2131, 0.3303], ["La", "4e", 0.2212, 0.1291, 0.5928], ["Sb", "4e", 0.2173, 0.6208, 0.472], ["Sb", "4e", 0.2424, 0.5214, 0.6957], ["Te", "4e", 0.1899, 0.5355, 0.2051], ["Te", "4e", 0.2153, 0.0787, 0.9126], ["Te", "4e", 0.262, 0.1645, 0.1303], ["Te", "4e", 0.2642, 0.7115, 0.0206], ["Te", "4e", 0.2675, 0.6751, 0.7786], ["Te", "4e", 0.3022, 0.0163, 0.4365]], "relaxed_in": "r²SCAN+rVV10", "starting_structure": "a guess, made by putting other elements into another crystal's structure, and relaxing or resizing it with learned potentials"}, "values": {"mean_charges_e": {"Ba": 1.41, "La": 1.71, "Sb": 0.61, "Te": -0.72}, "charges_of_unlike_sites_e": {"Te1": -0.65, "Te2": -0.58, "Te3": -0.62, "Te4": -0.92, "Te5": -0.94, "Te6": -0.62}, "mean_basin_volumes_Å3": {"Ba": 28.6, "La": 22.8, "Sb": 26.5, "Te": 39.0}}, "ground_state": {"method": "r²SCAN+rVV10", "program": "our DFT code", "energy_above_hull_meV_per_atom": 0, "magnetic_order": "none"}, "run_times": {"this_property": ["Our DFT code, r²SCAN+rVV10 single point with Bader charges (40 atoms, 28 k-points): 79 s on 16 vCPUs (Intel Xeon)."]}}